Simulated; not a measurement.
{"material": "C2/c CaGa₄O₇(100) on P4₂/mnm ZnF₂(101)", "family": "junctions of semiconductors and insulators", "design": {"substrate": "ZnF2", "film": "CaGa4O7", "fit": 1}, "method": "One abrupt interface between two stoichiometric slabs in vacuum, at 0 K, with the film strained to the substrate. Indices are on the axes of each space group's standard setting. Each crystal was relaxed beforehand in r²SCAN+rVV10 in VASP. The learned potential PET-MAD ranked its faces and endings, and with D3 chose the arrangement, and but for magnetic metals and some other magnets set the film's thinning and inner displacements and each slab's far face, which DFT holds as they are. r²SCAN+rVV10 in our DFT code (PAW, 480 eV, dipole correction) relaxed up to 6 Å on each side of the interface, and the same atoms of each slab alone, for up to three pairs of endings. The values are those of the pair with the highest work of separation less the cost of its two cuts, which is the potential's less what the bare slabs gain in DFT. Band edges are those of the unstrained bulk crystals in HSE06, plus any spin–orbit shift from r²SCAN in VASP, lined up by the atoms' potentials in each slab's middle, and followed to the interface along any field there.", "check_against_measurements": {"summary": "The valence offsets were compared with published measurements on 103 pairs, whatever face was measured, and the conduction offsets on 40, many of them derived from measured gaps. They were 0.91 and 0.93 eV off (root mean square). Half of the valence offsets were within 0.38 eV, but 19 missed by over 1 eV, and the worst by 3.9 eV. Sorted afterwards, those with a face that is said to be made neutral by a partly filled plane, or with a warning of a field, did no better than predicting no change, and those with a gap of over 6 eV were about 1.2 eV off. The work and the dipole are unchecked. About a fifth of the library was added after this comparison: most of its magnets, ordered alloys and semimetals, every crystal of over 24 atoms, and those with Pr, Nd or a noble gas.", "properties": {"valence offset": {"bar": "missed, with a mean error in a change of 0.92 eV, against a bar of 0.35 and 1.76 for predicting no change", "least_change_taken_as_resolved": "0.95 eV"}, "conduction offset": {"bar": "missed, with a mean error in a change of 0.70 eV, against a bar of 0.35 and 1.42 for predicting no change", "least_change_taken_as_resolved": "0.95 eV"}}}, "warnings": ["Nothing tests how far the two crystals would react in time, or whether this interface could be grown. Other faces, endings or oxygen contents can give very different values."], "caution": "Some of these results are doubtful; see the notes after them.", "substrate": {"formula": "ZnF2", "space_group": "P4_2/mnm", "lattice_lengths_A": [4.683, 4.683, 3.132], "face": "(101)", "cells_in_the_ending": 1, "outer_planes_before_relaxing": "F₂, Zn₂ at 0.8 Å, F₂ at 1.6 Å, F₂ at 2.6 Å", "on_the_relaxed_bare_face": "each element's outermost atom lies at a depth of 0.0 Å for F and 0.8 Å for Zn", "hse06_gap_eV": 6.15, "r2scan_rvv10_gap_without_spin_orbit_coupling_eV": 4.2, "spin_orbit_coupling_included": true, "bare_ionisation_energy_eV": 9.84, "bare_electron_affinity_eV": 3.69}, "film": {"formula": "CaGa4O7", "space_group": "C2/c", "lattice_lengths_A": [13.099, 9.117, 5.619], "face": "(100)", "cells_in_the_ending": 1, "outer_planes_before_relaxing": "O₂, Ga₂ at 0.4 Å, Ga₂O₄ at 1.0 Å, Ca₂O₂ at 2.4 Å", "on_the_relaxed_bare_face": "each element's outermost atom lies at a depth of 0.0 Å for O, 0.7 Å for Ga and 2.3 Å for Ca", "note": "The lattice lengths are the unstrained crystal's, and the bare levels the strained film's.", "hse06_gap_eV": 4.48, "r2scan_rvv10_gap_without_spin_orbit_coupling_eV": 3.27, "spin_orbit_coupling_included": true, "bare_ionisation_energy_eV": 8.44, "bare_electron_affinity_eV": 3.96}, "fit": "1 cell of CaGa₄O₇(100) on 2 of ZnF₂(101), with [001] along [10-1], in 52.8 Å² and 156 atoms; the film is strained by +2.7% and +0.3% in the plane and −1.3% along its normal", "values": {"valence_offset_eV": 1.78, "conduction_offset_eV": 0.11, "work_of_separation_J_per_m2": 1.57, "shortest_distance_across_A": 1.9, "interface_dipole_eV": 0.39, "alignment": "between types I and II, as the two conduction edges are nearly level"}, "standard_errors": {}, "definitions": {"valence_offset_eV": "The film's valence edge less the substrate's.", "conduction_offset_eV": "The film's conduction edge less the substrate's.", "work_of_separation_J_per_m2": "The energy to part the interface into two relaxed slabs, with the film still strained.", "shortest_distance_across_A": "The shortest distance between an atom of the substrate and one of the film.", "interface_dipole_eV": "How far joining raises the film's levels against the substrate's, from where a common vacuum level puts them."}, "search": ["the learned potential PET-MAD, with D3's dispersion, relaxed 48 placings of 3 pairs of endings, and has a work of separation of 1.58 J/m² for this one", "ZnF₂ ends, before relaxing and in one cell of its face, in F₂, Zn₂ at 0.8 Å, F₂ at 1.6 Å, F₂ at 2.6 Å", "CaGa₄O₇ ends, before relaxing and in one cell of its face, in O₂, Ga₂ at 0.4 Å, Ga₂O₄ at 1.0 Å, Ca₂O₂ at 2.4 Å"], "other_endings": ["in the same DFT with CaGa₄O₇ ending in Ca₂O₂, Ga₂O₄ at 1.5 Å, Ga₂ at 2.0 Å, O₂ at 2.4 Å, which ranks 0.12 J/m² behind: valence offset +1.40 eV, conduction offset −0.26 eV, dipole −1.72 eV and work of separation 1.46 J/m², with a bare ionisation energy of 6.71 eV for CaGa₄O₇ and O–Zn nearest across (its joined cell's furthest atom, of Ca, moved 0.89 Å; less sure, for a field in a slab)", "in the same DFT with CaGa₄O₇ ending in CaO, Ga₂O₄ at 1.5 Å, Ga₂ at 2.0 Å, O₂ at 2.4 Å (the cut goes through a plane of Ca₂O₂, and leaves it partly filled, with CaO), which ranks 0.30 J/m² behind: valence offset +1.34 eV, conduction offset −0.33 eV, dipole −0.95 eV and work of separation 1.10 J/m², with a bare ionisation energy of 7.55 eV for CaGa₄O₇ and O–Zn nearest across (its joined cell's furthest atom, of F, moved 1.13 Å; less sure, for the start of a reaction or of mixing)"], "bonding": "shortest distance across 1.90 Å (Ga–F, the film's atom first); contacts within 1.17 times their covalent radii and 0.7 Å of both atoms' shortest: Ga–F 3.8 per nm² at 1.90 Å, O–Zn 3.8 per nm² at 1.93 Å", "structure": {"cell_A": [[0.0, 5.634, 0.0], [-9.366, 0.0, 0.0], [0.0, 0.0, 50.4]], "symbols": "F F Zn Zn F F F F Zn Zn F F F F Zn Zn F F F F Zn Zn F F F F Zn Zn F F F F Zn Zn F F F F Zn Zn F F F F Zn Zn F F F F Zn Zn F F F F Zn Zn F F F F Zn Zn F F F F Zn Zn F F F F Zn Zn F F F F Zn Zn F F O O Ga Ga Ga Ga O O O O Ca Ca O O O O O O Ga Ga Ga Ga O O O O Ga Ga Ga Ga O O O O Ca Ca O O O O O O Ga Ga Ga Ga O O O O Ga Ga Ga Ga O O O O Ca Ca O O O O O O Ga Ga Ga Ga O O", "substrate_atoms": 84, "positions_from_the_learned_potential_A": [[-3.29, 3.61, 7.39], [-3.74, 0.8, 7.4], [-4.54, 4.87, 8.18], [-2.49, 2.05, 8.18], [-1.41, 0.37, 8.85], [-0.93, 3.18, 8.85], [-3.26, 1.88, 10.02], [-3.77, 4.7, 10.03], [-4.72, 3.05, 10.72], [-2.31, 0.24, 10.72], [-1.42, 4.24, 11.51], [-0.92, 1.42, 11.52], [-3.26, 0.15, 12.55], [-3.76, 2.97, 12.55], [-4.68, 1.33, 13.33], [-2.34, 4.15, 13.33], [-1.42, 2.51, 14.12], [-0.92, 5.33, 14.12], [-3.26, 4.04, 15.15], [-3.76, 1.23, 15.15], [-4.68, 5.22, 15.94], [-2.34, 2.41, 15.94], [-1.42, 0.77, 16.73], [-0.92, 3.59, 16.73], [-3.26, 2.3, 17.75], [-3.76, 5.12, 17.75], [-4.68, 3.48, 18.54], [-2.34, 0.67, 18.54], [-1.42, 4.66, 19.33], [-0.92, 1.84, 19.33], [-3.27, 0.52, 20.39], [-3.76, 3.33, 20.39], [-4.67, 1.67, 21.17], [-2.35, 4.49, 21.17], [-1.45, 2.89, 22.07], [-0.92, 0.11, 21.81], [-3.12, 4.45, 23.09], [-3.9, 1.63, 23.09], [-4.63, 5.49, 23.92], [-2.39, 2.67, 23.92], [-1.25, 1.17, 24.5], [-0.26, 4.07, 24.67], [-7.97, 3.61, 7.39], [-8.43, 0.8, 7.4], [-9.22, 4.87, 8.18], [-7.17, 2.05, 8.18], [-6.1, 0.37, 8.85], [-5.61, 3.18, 8.85], [-7.94, 1.88, 10.02], [-8.45, 4.7, 10.03], [-0.04, 3.05, 10.72], [-6.99, 0.24, 10.72], [-6.11, 4.24, 11.51], [-5.6, 1.42, 11.52], [-7.95, 0.15, 12.55], [-8.44, 2.97, 12.55], [0.0, 1.33, 13.33], [-7.02, 4.15, 13.33], [-6.1, 2.51, 14.12], [-5.61, 5.33, 14.12], [-7.95, 4.04, 15.15], [-8.44, 1.23, 15.15], [0.0, 5.22, 15.94], [-7.02, 2.41, 15.94], [-6.1, 0.77, 16.73], [-5.61, 3.59, 16.73], [-7.95, 2.3, 17.75], [-8.44, 5.12, 17.75], [0.0, 3.48, 18.54], [-7.02, 0.67, 18.54], [-6.1, 4.66, 19.33], [-5.61, 1.84, 19.33], [-7.91, 0.63, 20.37], [-8.47, 3.45, 20.37], [-0.03, 1.81, 21.1], [-6.99, 4.62, 21.1], [-6.1, 2.92, 21.81], [-5.57, 0.07, 22.07], [-7.93, 4.59, 22.87], [-8.46, 1.77, 22.87], [-0.02, 0.08, 23.56], [-7.0, 2.9, 23.56], [-6.76, 1.25, 24.66], [-5.78, 3.99, 24.5], [-2.78, 2.04, 42.98], [-4.17, 4.85, 43.01], [-9.06, 0.62, 42.25], [-7.28, 3.43, 42.24], [-3.0, 0.39, 42.32], [-3.98, 3.21, 42.31], [-8.78, 2.39, 42.17], [-7.56, 5.21, 42.16], [-1.21, 5.38, 42.08], [-5.77, 2.57, 42.07], [-6.01, 0.73, 40.67], [-0.98, 3.53, 40.7], [-3.78, 0.48, 40.58], [-3.21, 3.3, 40.57], [-5.88, 4.52, 39.3], [-1.11, 1.7, 39.32], [-7.57, 1.98, 39.34], [-8.79, 4.8, 39.36], [-4.1, 4.07, 39.19], [-2.89, 1.26, 39.2], [-7.41, 3.72, 38.72], [-8.95, 0.9, 38.73], [-4.05, 2.38, 38.27], [-2.95, 5.2, 38.25], [-7.64, 3.67, 36.84], [-8.74, 0.84, 36.86], [-4.31, 2.28, 36.4], [-2.71, 5.1, 36.39], [-7.58, 2.0, 35.95], [-8.81, 4.83, 35.94], [-4.1, 4.01, 35.83], [-2.9, 1.21, 35.83], [-5.85, 1.47, 35.85], [-1.17, 4.28, 35.83], [-1.54, 2.46, 34.42], [-5.47, 5.27, 34.44], [-8.52, 2.44, 34.43], [-7.86, 5.3, 34.43], [-1.16, 0.64, 33.01], [-5.84, 3.45, 33.03], [-2.91, 3.73, 33.04], [-4.11, 0.9, 33.04], [-8.8, 0.09, 32.91], [-7.57, 2.9, 32.92], [-2.71, 5.46, 32.46], [-4.3, 2.64, 32.47], [-8.74, 4.06, 32.02], [-7.63, 1.26, 32.01], [-2.94, 5.35, 30.6], [-4.07, 2.53, 30.61], [-9.0, 3.96, 30.16], [-7.38, 1.15, 30.16], [-2.9, 3.68, 29.68], [-4.11, 0.87, 29.68], [-8.77, 0.06, 29.61], [-7.61, 2.88, 29.6], [-1.17, 3.11, 29.67], [-5.84, 0.3, 29.66], [-6.18, 4.1, 28.27], [-0.84, 1.28, 28.27], [-3.87, 4.27, 28.23], [-3.15, 1.46, 28.23], [-5.79, 2.14, 27.13], [-1.22, 4.95, 27.13], [-7.64, 5.2, 26.79], [-8.74, 2.38, 26.78], [-4.06, 1.8, 26.65], [-2.95, 4.62, 26.65], [-7.27, 1.32, 26.48], [-9.11, 4.14, 26.48], [-3.96, 0.21, 25.71], [-3.06, 3.03, 25.71]], "relaxed_positions_A": [[-3.29, 3.61, 7.39], [-3.74, 0.8, 7.4], [-4.54, 4.87, 8.18], [-2.49, 2.05, 8.18], [-1.41, 0.37, 8.85], [-0.93, 3.18, 8.85], [-3.26, 1.88, 10.02], [-3.77, 4.7, 10.03], [-4.72, 3.05, 10.72], [-2.31, 0.24, 10.72], [-1.42, 4.24, 11.51], [-0.92, 1.42, 11.52], [-3.26, 0.15, 12.55], [-3.76, 2.97, 12.55], [-4.68, 1.33, 13.33], [-2.34, 4.15, 13.33], [-1.42, 2.51, 14.12], [-0.92, 5.33, 14.12], [-3.26, 4.04, 15.15], [-3.76, 1.23, 15.15], [-4.68, 5.22, 15.94], [-2.34, 2.41, 15.94], [-1.42, 0.77, 16.73], [-0.92, 3.59, 16.73], [-3.26, 2.3, 17.75], [-3.76, 5.12, 17.75], [-4.68, 3.48, 18.54], [-2.34, 0.67, 18.54], [-1.42, 4.66, 19.33], [-0.92, 1.84, 19.33], [-3.27, 0.52, 20.37], [-3.75, 3.34, 20.37], [-4.66, 1.69, 21.18], [-2.36, 4.5, 21.18], [-1.45, 2.9, 22.05], [-0.91, 0.11, 21.79], [-3.14, 4.47, 23.06], [-3.89, 1.65, 23.06], [-4.64, 5.51, 23.92], [-2.38, 2.69, 23.92], [-1.25, 1.18, 24.47], [-0.31, 4.06, 24.65], [-7.97, 3.61, 7.39], [-8.43, 0.8, 7.4], [-9.22, 4.87, 8.18], [-7.17, 2.05, 8.18], [-6.1, 0.37, 8.85], [-5.61, 3.18, 8.85], [-7.94, 1.88, 10.02], [-8.45, 4.7, 10.03], [-0.04, 3.05, 10.72], [-6.99, 0.24, 10.72], [-6.11, 4.24, 11.51], [-5.6, 1.42, 11.52], [-7.95, 0.15, 12.55], [-8.44, 2.97, 12.55], [0.0, 1.33, 13.33], [-7.02, 4.15, 13.33], [-6.1, 2.51, 14.12], [-5.61, 5.33, 14.12], [-7.95, 4.04, 15.15], [-8.44, 1.23, 15.15], [0.0, 5.22, 15.94], [-7.02, 2.41, 15.94], [-6.1, 0.77, 16.73], [-5.61, 3.59, 16.73], [-7.95, 2.3, 17.75], [-8.44, 5.12, 17.75], [0.0, 3.48, 18.54], [-7.02, 0.67, 18.54], [-6.1, 4.66, 19.33], [-5.61, 1.84, 19.33], [-7.92, 0.63, 20.35], [-8.47, 3.45, 20.35], [-0.03, 1.81, 21.11], [-6.99, 4.63, 21.11], [-6.11, 2.92, 21.79], [-5.57, 0.08, 22.05], [-7.93, 4.57, 22.87], [-8.46, 1.75, 22.87], [-0.03, 0.06, 23.56], [-6.99, 2.88, 23.56], [-6.71, 1.25, 24.65], [-5.77, 4.0, 24.47], [-2.79, 2.06, 42.96], [-4.17, 4.87, 42.98], [-9.06, 0.63, 42.22], [-7.28, 3.45, 42.22], [-3.0, 0.41, 42.29], [-3.98, 3.23, 42.29], [-8.78, 2.41, 42.14], [-7.56, 5.23, 42.13], [-1.21, 5.4, 42.06], [-5.77, 2.58, 42.05], [-6.01, 0.74, 40.65], [-0.98, 3.55, 40.68], [-3.78, 0.49, 40.56], [-3.21, 3.31, 40.55], [-5.88, 4.53, 39.27], [-1.12, 1.71, 39.29], [-7.57, 2.0, 39.32], [-8.79, 4.81, 39.33], [-4.11, 4.09, 39.17], [-2.89, 1.27, 39.17], [-7.41, 3.73, 38.69], [-8.95, 0.91, 38.7], [-4.06, 2.39, 38.24], [-2.95, 5.22, 38.23], [-7.64, 3.68, 36.82], [-8.75, 0.86, 36.83], [-4.31, 2.29, 36.38], [-2.71, 5.12, 36.37], [-7.58, 2.02, 35.93], [-8.81, 4.84, 35.92], [-4.1, 4.03, 35.81], [-2.91, 1.22, 35.8], [-5.86, 1.48, 35.82], [-1.17, 4.3, 35.8], [-1.54, 2.48, 34.4], [-5.47, 5.29, 34.41], [-8.52, 2.46, 34.41], [-7.86, 5.31, 34.41], [-1.16, 0.65, 32.98], [-5.84, 3.47, 33.01], [-2.91, 3.74, 33.01], [-4.11, 0.91, 33.01], [-8.8, 0.11, 32.88], [-7.57, 2.92, 32.89], [-2.71, 5.48, 32.44], [-4.3, 2.65, 32.45], [-8.74, 4.08, 31.99], [-7.63, 1.27, 31.98], [-2.93, 5.37, 30.57], [-4.09, 2.55, 30.58], [-9.01, 3.95, 30.15], [-7.37, 1.14, 30.14], [-2.91, 3.7, 29.67], [-4.11, 0.89, 29.67], [-8.75, 0.04, 29.56], [-7.64, 2.86, 29.55], [-1.18, 3.12, 29.65], [-5.83, 0.3, 29.64], [-6.18, 4.09, 28.27], [-0.84, 1.27, 28.28], [-3.88, 4.25, 28.2], [-3.14, 1.43, 28.2], [-5.8, 2.14, 27.11], [-1.21, 4.95, 27.12], [-7.63, 5.17, 26.74], [-8.75, 2.35, 26.74], [-4.06, 1.82, 26.64], [-2.96, 4.64, 26.64], [-7.27, 1.3, 26.47], [-9.12, 4.12, 26.47], [-3.94, 0.24, 25.69], [-3.08, 3.06, 25.69]], "largest_force_eV_per_A": 0.049}, "notes_on_the_results": {"warnings": ["The slab of CaGa₄O₇ carries a field, by which its levels are put 0.23 eV lower at the interface than in its middle. The values are less sure for that."]}, "run_times": ["structure search with the learned potential PET-MAD and D3 (156 atoms): 506 s on 16 vCPUs (AMD EPYC).", "r²SCAN+rVV10 potentials and edges of a bulk crystal in our DFT code, 2 runs (6 to 24 atoms): 5 to 10 s each on 16 vCPUs (AMD EPYC).", "HSE06 band edges of a bulk crystal in our DFT code (6 atoms): 7 s on 16 vCPUs (AMD EPYC).", "HSE06 band edges of a bulk crystal in our DFT code (24 atoms): 11 s on 60 vCPUs (AMD EPYC).", "r²SCAN+rVV10 relaxation of a slab in our DFT code, 7 runs (72 to 156 atoms): 72 to 722 s each on 16 vCPUs (Intel Xeon).", "r²SCAN+rVV10 single point of a slab in our DFT code, 7 runs (72 to 156 atoms): 33 to 142 s each on 16 vCPUs (AMD EPYC, Intel Xeon)."]}